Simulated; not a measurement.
{"property": "wetting of a surface by a metal: the energies of its first pseudomorphic layers", "metal": "Zr", "substrate": "bare TaC(100)", "series": ["Whole layers on bare TaC(100), by the metal", "Whole layers of Zr, by the substrate"], "slab": "The slab was cut from the bulk crystal, with 8 atomic layers. The lowest 2 are held at the bulk's places. Its cell has 16 atoms. ", "method": "Plane-wave PAW DFT, with a dipole correction, a 15×15 k-mesh and 0.15 eV of Gaussian smearing, from which the energies are extrapolated to none. r²SCAN+rVV10 (cutoff 450 eV) chose the structures. PBEsol (420 eV), rev-vdW-DF2 (420 eV) and RPBE (420 eV) relaxed those again wherever they give a value, with no wider search. All are on r²SCAN+rVV10's lattice. In the DFT code each final energy had a search for lower electronic states with collinear spins, which doesn't try every magnetic order. There is no spin–orbit, zero-point or thermal term, and no vibrations were calculated. The free atom is in each method's lowest state, which needn't be the real atom's.", "search": "Each layer has one atom in the face's smallest cell. It was relaxed from several symmetric places on each of the lowest stacks so far. Each method then relaxed the best again from a shifted start with no symmetry, while the other places may be saddles. The face's smallest cell allows nothing with a longer period, such as a slightly denser or looser layer, a dislocation, a ripple, or an alloy or antiferromagnetic order within a layer, any of which could lie lower. The clean face is unreconstructed too, which favours wetting where the real one reconstructs.", "definitions": "A layer's energy is the best stack's with it less the best without it, for each atom, over the unstrained bulk metal. If the first is negative, a whole layer is lower than large islands on this bare surface, so the metal wets it in equilibrium. If it's positive, this pseudomorphic layer alone doesn't wet.", "known_errors": "This method missed our own mark against measurements. In r²SCAN+rVV10 the first layer's sign gave the observed growth in 29 of 35 pairs, and wrongly said 'wets' in 1 and 'does not wet' in 5, while guessing that metals alone are wetted gets 29. Most of the latter misses are cobalt's. Real growth needn't be in equilibrium, and no nitride or carbide was among those pairs. On twelve of their own faces, metals' layers, which should be zero, were within 0.04 eV of it (about 1% of their cohesive energies). The smallest cell can hold a layer that isn't stable. ", "layers'_energies_over_the_bulk_metal_eV": {"layer 1": {"r²SCAN+rVV10": -0.43, "PBEsol": -0.38, "rev-vdW-DF2": -0.37, "RPBE": -0.23}, "layer 2": {"r²SCAN+rVV10": 0.01, "PBEsol": 0.01, "rev-vdW-DF2": 0.0, "RPBE": 0.01}, "layer 3": {"r²SCAN+rVV10": 0.03, "PBEsol": -0.02, "rev-vdW-DF2": -0.02, "RPBE": 0.01}}, "agreement_on_the_sign": {"layer 1": "all 4 methods agree", "layer 2": "too close to tell, as a value is within 0.04 eV of zero", "layer 3": "too close to tell, as a value is within 0.04 eV of zero"}, "first_layer's_change_of_the_surface_energy_J_per_m2": {"r²SCAN+rVV10": -0.7, "PBEsol": -0.62, "rev-vdW-DF2": -0.59, "RPBE": -0.38}, "first_layer's_binding_against_free_atoms_eV": {"r²SCAN+rVV10": 6.39, "PBEsol": 7.17, "rev-vdW-DF2": 6.72, "RPBE": 5.89}, "free_atom's_unpaired_electrons": {"r²SCAN+rVV10": 4.0, "PBEsol": 4.0, "rev-vdW-DF2": 2.0, "RPBE": 2.0}, "bulk_metal_cohesive_energy_eV": {"r²SCAN+rVV10": 5.96, "PBEsol": 6.79, "rev-vdW-DF2": 6.35, "RPBE": 5.66}, "in_r²SCAN+rVV10": {"surface_cell_ang": [[2.62, -1.747], [1.747, 2.62]], "bulk_metal": "hcp, with a = 3.234 Å and c = 5.139 Å", "principal_strains_of_the_layers_percent": {"against fcc (100) at the same volume per atom": [-1.7, -1.7]}, "clean_slab": {"work_function_eV": 3.68}, "with 1 layer": {"neighbours_beneath_from_the_first_layer_up": ["1 C at 2.21 Å, and straight above C at a depth of 2.21 Å"], "top_layer's_other_places_over_this_one_eV": {"1 Ta at 2.94 Å, and straight above Ta at a depth of 2.94 Å": 2.51}, "bader_charges_from_the_first_layer_up_e": [0.55], "Hirshfeld_moments_from_the_first_layer_up_muB": [0.74], "top_layer's_d_band_centre_within_-10_to_8_eV_of_the_Fermi_level_eV": 1.49, "work_function_eV": 3.94, "atoms_ang": ["Ta 0.000 0.000 2.000", "C 2.184 0.437 2.000", "C 0.000 0.000 4.227", "Ta 2.184 0.437 4.227", "Ta 0.000 0.000 6.442", "C 2.184 0.437 6.458", "C 0.000 0.000 8.650", "Ta 2.184 0.437 8.716", "Ta 0.000 0.000 10.886", "C 2.184 0.437 10.912", "C 0.000 0.000 13.135", "Ta 2.184 0.437 13.096", "Ta 0.000 0.000 15.392", "C 2.184 0.437 15.352", "Ta 2.184 0.437 17.519", "C 0.000 0.000 17.597", "Zr 0.000 0.000 19.811"]}, "with 2 layers": {"neighbours_beneath_from_the_first_layer_up": ["1 C at 2.32 Å, and straight above C at a depth of 2.32 Å", "2 Zr at 3.10 Å and 2 Zr at 3.11 Å, and straight above Ta at a depth of 4.65 Å"], "Hirshfeld_moments_from_the_first_layer_up_muB": [0.09, -0.62], "top_layer's_d_band_centre_within_-10_to_8_eV_of_the_Fermi_level_eV": 1.52, "work_function_eV": 4.06, "atoms_ang": ["Ta 0.000 0.000 2.000", "C 2.184 0.437 2.000", "C 0.000 0.000 4.227", "Ta 2.184 0.437 4.227", "Ta 0.000 0.000 6.458", "C 2.184 0.437 6.454", "C 0.000 0.000 8.657", "Ta 2.184 0.437 8.712", "Ta 0.000 0.000 10.880", "C 2.184 0.437 10.926", "C 0.000 0.000 13.130", "Ta 2.184 0.437 13.131", "Ta 0.000 0.000 15.376", "C 2.184 0.437 15.355", "Ta 2.184 0.437 17.484", "C 0.000 0.000 17.647", "Zr 0.000 0.000 19.966", "Zr 2.184 0.437 22.129"]}, "with 3 layers": {"neighbours_beneath_from_the_first_layer_up": ["1 C at 2.30 Å, and straight above C at a depth of 2.30 Å", "4 Zr at 3.25 Å, and straight above Ta at a depth of 4.79 Å", "4 Zr at 3.09 Å, and straight above Zr at a depth of 4.51 Å"], "bader_charges_from_the_first_layer_up_e": [0.52, 0.28, -0.26], "Hirshfeld_moments_from_the_first_layer_up_muB": [0.02, 0.07, -0.52], "top_layer's_d_band_centre_within_-10_to_8_eV_of_the_Fermi_level_eV": 1.45, "work_function_eV": 4.06, "atoms_ang": ["Ta 0.000 0.000 2.000", "C 2.184 0.437 2.000", "C 0.000 0.000 4.227", "Ta 2.184 0.437 4.227", "Ta 0.000 0.000 6.452", "C 2.184 0.437 6.454", "C 0.000 0.000 8.654", "Ta 2.184 0.437 8.710", "Ta 0.000 0.000 10.880", "C 2.184 0.437 10.918", "C 0.000 0.000 13.128", "Ta 2.184 0.436 13.115", "Ta 0.000 0.000 15.376", "C 2.184 0.436 15.354", "Ta 2.184 0.436 17.494", "C 0.000 0.000 17.623", "Zr 0.000 0.000 19.919", "Zr 2.184 0.437 22.280", "Zr 4.367 0.873 24.426"]}}, "run_times": ["r²SCAN+rVV10 relaxation of a clean slab (16 atoms): 367 s on 16 vCPUs (Intel Xeon).", "r²SCAN+rVV10 relaxation of whole layers, with the search for lower states, in the DFT code, 7 runs (17 to 19 atoms): 392 to 2,213 s each on 16 vCPUs (AMD EPYC, Intel Xeon).", "r²SCAN+rVV10 relaxation of whole layers from a shifted start, with no symmetry, in the DFT code, 7 runs (17 to 19 atoms): 193 to 701 s each on 16 vCPUs (AMD EPYC, Intel Xeon).", "PBEsol relaxation of a clean slab (16 atoms): 26 s on 16 vCPUs (Intel Xeon).", "PBEsol relaxation of whole layers, with the search for lower states, in the DFT code, 3 runs (17 to 19 atoms): 143 to 505 s each on 16 vCPUs (AMD EPYC, Intel Xeon).", "PBEsol relaxation of whole layers from a shifted start, with no symmetry, in the DFT code, 3 runs (17 to 19 atoms): 210 to 379 s each on 16 vCPUs (AMD EPYC, Intel Xeon).", "rev-vdW-DF2 relaxation of a clean slab (16 atoms): 38 s on 16 vCPUs (Intel Xeon).", "rev-vdW-DF2 relaxation of whole layers, with the search for lower states, in the DFT code, 3 runs (17 to 19 atoms): 239 to 656 s each on 16 vCPUs (AMD EPYC, Intel Xeon).", "rev-vdW-DF2 relaxation of whole layers from a shifted start, with no symmetry, in the DFT code, 3 runs (17 to 19 atoms): 172 to 254 s each on 16 vCPUs (AMD EPYC, Intel Xeon).", "RPBE relaxation of a clean slab (16 atoms): 18 s on 16 vCPUs (AMD EPYC).", "RPBE relaxation of whole layers, with the search for lower states, in the DFT code, 3 runs (17 to 19 atoms): 108 to 422 s each on 16 vCPUs (AMD EPYC, Intel Xeon).", "RPBE relaxation of whole layers from a shifted start, with no symmetry, in the DFT code, 3 runs (17 to 19 atoms): 138 to 199 s each on 16 vCPUs (AMD EPYC, Intel Xeon).", "r²SCAN+rVV10 single point of a clean slab, with the search for lower states, in the DFT code (16 atoms): 154 s on 16 vCPUs (AMD EPYC).", "r²SCAN+rVV10 states of a free atom in the DFT code (1 atoms): 291 s on 8 vCPUs (AMD EPYC).", "r²SCAN+rVV10 relaxation of a bulk metal in the DFT code (2 atoms): 15 s on 8 vCPUs (AMD EPYC).", "PBEsol single point of a clean slab, with the search for lower states, in the DFT code (16 atoms): 288 s on 16 vCPUs (Intel Xeon).", "PBEsol states of a free atom in the DFT code (1 atoms): 100 s on 8 vCPUs (AMD EPYC).", "PBEsol relaxation of a bulk metal in the DFT code (2 atoms): 10 s on 8 vCPUs (AMD EPYC).", "rev-vdW-DF2 single point of a clean slab, with the search for lower states, in the DFT code (16 atoms): 115 s on 16 vCPUs (AMD EPYC).", "rev-vdW-DF2 states of a free atom in the DFT code (1 atoms): 60 s on 8 vCPUs (AMD EPYC).", "rev-vdW-DF2 relaxation of a bulk metal in the DFT code (2 atoms): 14 s on 8 vCPUs (AMD EPYC).", "RPBE single point of a clean slab, with the search for lower states, in the DFT code (16 atoms): 131 s on 16 vCPUs (AMD EPYC).", "RPBE states of a free atom in the DFT code (1 atoms): 22 s on 8 vCPUs (AMD EPYC).", "RPBE relaxation of a bulk metal in the DFT code (2 atoms): 9 s on 8 vCPUs (AMD EPYC)."]}